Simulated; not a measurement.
{"property": "segregation of a dopant, solute or vacancy to a planar fault", "host": "InAs", "host_structure": "zinc-blende", "fault": "antiphase boundary on (1 1 0)", "guest": "a vacancy of As, at a charge of +1", "series": ["Guests on sites of As at the antiphase boundary on (1 1 0) in zinc-blende InAs"], "definition": "A segregation energy is that of the cell with the guest at a site, less that with it at the reference, 7.6 Å from the fault's middle. A negative one means that the fault binds the guest. The two elements change places across the boundary, so that as built like atoms bond, as many of each. As the clean fault relaxed, its two sides moved 0.6 Å sideways from the ideal structure's. The cell has a uniform background of opposite charge, and no free carriers. The record is for this charge alone, which needn't be the stable one.", "method": "r²SCAN, with plane waves and PAW, in a fixed periodic cell of 128 sites, in which the faults lie 17 Å apart and the guest 10.6 Å from its images. The learned potential PET-MAD, which knows no charge, relaxed 12 starts, with the guest or its neighbours pushed off each site. r²SCAN relaxed every atom, from each ideal site, shaken and without symmetry. The plane waves faded out smoothly about a cutoff of 390 eV, with Gaussian smearing of 0.01 eV, and energies are taken to zero width. The k-mesh was 2×2×1, shifted off Γ. The DFT code's search for lower electronic states ran on each final structure, and included magnetic ones. HSE06 and PBEsol repeated the main sites as single points on r²SCAN's structures, at 300 and 300 eV. The structures were scaled by 0.996 for PBEsol, which brings the pure host to that functional's own volume. There is no spin–orbit coupling, and no vibration or temperature. Neighbours are listed out to 3.23 Å, or to 1.22 times the nearest one's distance if that is more.", "known_errors": "No segregation energy has been checked against a measurement. Wider or longer cells moved ten guests' energies by 0.003 eV (3%) on average, and at most by 0.019. A search with about three times the starts, and harder shakes, changed one of 32 cases drawn at random by over 0.01 eV: an interstitial H, by 0.08. None of those guests had a lone pair.", "doubts": ["Some of these results are doubtful; see the notes after them."], "segregation_energy_on_the_site_nearest_the_fault's_middle_eV": {"r2SCAN": -0.717, "HSE06": -0.727, "PBEsol": -0.587}, "agreement": "The methods agree on the sign. They span 0.14, or 21% of their mean size.", "sites": [{"height_ang": -1.09, "segregation_energy_eV": {"r2SCAN": -0.717, "HSE06": -0.727, "PBEsol": -0.587}, "r2SCAN": {"without_the_guest": {"neighbours_ang": "1 As at 2.455, 2 In at 2.674, 1 In at 2.696", "bader_charge_e": -0.57}, "neighbours_ang": "1 As at 1.849, 1 In at 2.725, 1 In at 2.734, 1 In at 3.225", "gap_on_a_mesh_that_misses_the_band_edges_eV": 0.64}}, {"height_ang": -3.3, "segregation_energy_eV": {"r2SCAN": -0.231, "HSE06": -0.227, "PBEsol": -0.219}, "r2SCAN": {"without_the_guest": {"neighbours_ang": "1 In at 2.636, 3 In at 2.642", "bader_charge_e": -0.85}, "neighbours_ang": "1 In at 1.951, 1 In at 2.112, 2 In at 2.987", "gap_on_a_mesh_that_misses_the_band_edges_eV": 0.68}}, {"height_ang": -5.38, "segregation_energy_eV": {"r2SCAN": 0.029}, "r2SCAN": {"without_the_guest": {"neighbours_ang": "2 In at 2.645, 1 In at 2.651, 1 In at 2.658", "bader_charge_e": -0.84}, "neighbours_ang": "1 In at 2.131, 1 In at 2.242, 1 In at 3.062, 1 In at 3.114", "gap_on_a_mesh_that_misses_the_band_edges_eV": 0.69}}, {"height_ang": -7.61, "role": "the reference", "stands_at_eV": 0.0, "r2SCAN": {"without_the_guest": {"neighbours_ang": "1 In at 2.640, 3 In at 2.647", "bader_charge_e": -0.84}, "neighbours_ang": "1 In at 2.102, 1 In at 2.160, 2 In at 3.054", "gap_on_a_mesh_that_misses_the_band_edges_eV": 0.82}}], "clean_fault_r2SCAN": {"energy_mJ_per_m2": 436, "expansion_along_the_normal_ang": 0.04, "volume_for_each_site_ang3": 28.57}, "perfect_crystal_r2SCAN": {"space_group": "F-43m (216)", "unstrained_cell_to_which_the_indices_refer": {"a_ang": 6.109, "b_ang": 6.109, "c_ang": 6.109, "alpha": 90.0, "beta": 90.0, "gamma": 90.0}, "bulk_modulus_at_fixed_shape_and_sites_GPa": 57, "unstrained_gap_eV": 0.09}, "structures_r2SCAN": {"about": "The atoms are those nearest the guest, in Å from it, with z along the fault's normal.", "cell_ang": [[8.64, -6.109, 0.0], [8.64, 6.109, 0.0], [0.0, 0.0, 34.639]], "at_a_height_of_-1.09_ang": ["As 0.002 0.626 1.740", "In 2.212 -1.572 0.251", "In -2.219 -1.578 0.247", "In -0.001 1.924 -2.589", "In -1.960 2.491 2.090", "In 1.961 2.492 2.092", "As 2.126 -2.830 -2.112", "As -2.129 -2.833 -2.116", "In 0.001 -0.446 4.199", "As 4.353 0.006 0.041", "As -4.355 0.007 0.040", "As -0.001 0.060 -4.376", "As 2.214 3.217 -2.197", "As -2.216 3.217 -2.197", "In -2.128 -3.443 2.319", "In 2.129 -3.443 2.319", "In 0.000 -4.406 -2.102"], "at_the_reference": ["In -0.001 1.375 1.589", "In 0.001 1.431 -1.617", "In 2.501 -1.751 0.083", "In -2.500 -1.751 0.083", "As 0.000 0.094 4.032", "As 0.001 0.097 -4.041", "As -2.119 3.032 -2.057", "As 2.120 3.032 -2.057", "As -2.087 3.005 2.198", "As 2.087 3.005 2.198", "As -2.146 -3.063 -2.129", "As 2.147 -3.063 -2.129", "As 4.340 0.075 0.002", "As -4.340 0.075 0.002", "As 2.147 -3.079 2.284", "As -2.147 -3.079 2.284"]}, "notes_on_the_results": {"doubts": ["The two farthest sites differ by 0.029 eV, or 4% of the largest energy near the fault, so the reference is that uncertain."]}, "run_times": ["r²SCAN relaxation of the perfect crystal, in the DFT code (2 atoms): 10 s on 8 vCPUs (AMD EPYC).", "a search of a boundary's structures on the learned potential PET-MAD (32 atoms): 30 s on 16 vCPUs (AMD EPYC).", "r²SCAN relaxation of a fault, with single points of it and of the perfect crystal, in the DFT code (32 atoms): 606 s on 16 vCPUs (AMD EPYC 9755).", "a search of a guest's sites and forms on the learned potential PET-MAD (128 atoms): 33 s on 16 vCPUs (AMD EPYC).", "r²SCAN runs of the wide cell without a guest, in the DFT code, 2 runs (128 atoms): 39 to 507 s each on 16 vCPUs (Intel Xeon).", "r²SCAN relaxation and single point of a guest at one site, in the DFT code, 4 runs (127 atoms): 416 to 1,106 s each on 16 vCPUs (AMD EPYC, Intel Xeon).", "HSE06 single points on r²SCAN's structures, in the DFT code (127 atoms): 2,327 s on 32 vCPUs (AMD EPYC 9755).", "PBEsol search for the perfect crystal's volume, in the DFT code (2 atoms): 4 s on 8 vCPUs (AMD EPYC).", "PBEsol single points on r²SCAN's structures, in the DFT code, 3 runs (127 atoms): 212 to 270 s each on 16 vCPUs (AMD EPYC 9755, Intel Xeon 6975P-C)."]}